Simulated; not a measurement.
{"formula": "Ba7At2Cl12", "space_group": "P-6", "property": "orbital make-up of the electronic states", "method": {"name": "r²SCAN+rVV10, with Löwdin's projections of the states", "program": "our DFT code", "known_error": "In our tests on 61 crystals, our DFT code and VASP agreed within 0.05 eV on a centre and 1 point on a share nine times in ten, but another choice of orbitals often changes a share by 10 to 60% of itself, and typically moves a centre by 0.1 eV, or by 0.3 for an early metal's d and 0.7 for a metal's p."}, "notes": ["Our DFT code projects the states on free atoms' orbitals, made orthogonal by Löwdin's method, and our own script averages over energy, so counts and shares are approximate.", "A shell's centre is the mean energy of the middle 80% of its filled states, over all its element's atoms, and its marks are the means around their 10% and 90% points. Its count includes its share of the bonds, so a formally empty shell has one too.", "Energies are from the valence-band top, and states are counted down to −17 eV. A shell may have gaps between its marks, so its centre is a mean and needn't be a level. Weight in a distant band can pull a mark far out, and the centre too.", "The shares of the highest filled and the lowest empty state are means over any states that are degenerate with them. Those within 0.3 eV can differ, since a flatter band nearby can outweigh that state.", "The rest of the states lies in shells that aren't named, such as most elements' outer s, or in no orbital, as between the atoms. Most metals' empty p shells aren't projected on, so their neighbours' counts and shares take in part of that weight.", "The empty d shell of Ba is projected on for the shares, and not for the counts.", "The d shell of Ba is wide enough to take in part of the neighbours' states, so its weight in the filled states can be too high.", "These states are calculated without spin–orbit coupling, which would split At 6p and Ba 5p.", "The remaining notes are on the crystal's structure and ground state.", "Nearly all the compounds of At from which the hull is built are copies of like elements' compounds, so a missing competing phase is likelier than usual.", "Spin–orbit coupling, left out unless a result names it, is strong in At. In our r²SCAN tests it raised four astatides' formation energies by 0.2 eV per At atom, lowered KAtF₄'s by as much, and narrowed the astatides' gaps by up to 0.9 eV.", "The gap of a halide in r²SCAN+rVV10 is typically 25 to 35% too narrow, by our tests.", "With spin–orbit coupling a gap in r²SCAN+rVV10 is usually too narrow, so it needn't be nearer the real one than the gap without."], "structure": {"cell": {"a": 12.553, "c": 4.801}, "sites": [["Ba", "1a", 0, 0, 0], ["Ba", "3j", 0.4095, 0.116, 0], ["Ba", "3k", 0.1177, 0.7107, 0.5], ["At", "1c", "1/3", "2/3", 0], ["At", "1f", "2/3", "1/3", 0.5], ["Cl", "3j", 0.1196, 0.2769, 0], ["Cl", "3j", 0.4336, 0.3726, 0], ["Cl", "3k", 0.0506, 0.4367, 0.5], ["Cl", "3k", 0.2184, 0.1221, 0.5]], "relaxed_in": "r²SCAN+rVV10", "starting_structure": "a guess, made by putting other elements into another crystal's structure, with its cell estimated from like compounds, by learned potentials and a fit to DFT's volumes"}, "values": {"filled_shells": {"Ba 5p": {"electrons_per_atom": 6.0, "centre_eV": -11.33, "lower_mark_eV": -11.7, "upper_mark_eV": -11.0}, "At 6p": {"electrons_per_atom": 5.7, "centre_eV": -0.44, "lower_mark_eV": -1.7, "upper_mark_eV": -0.2}, "Cl 3p": {"electrons_per_atom": 5.8, "centre_eV": -1.97, "lower_mark_eV": -2.8, "upper_mark_eV": -1.2}}, "shares_within_0.3_eV_of_the_valence_band_top_percent": {"At 6p": 80, "Cl 3p": 13, "Ba 5d": 5, "the rest": 2}, "shares_within_0.3_eV_of_the_conduction_band_bottom_percent": {"Ba 5d": 80, "Cl 3p": 2, "the rest": 18}, "shares_of_the_highest_filled_state_percent": {"At 6p": 84, "Cl 3p": 11, "Ba 5d": 4, "the rest": 1}, "shares_of_the_lowest_empty_state_percent": {"Ba 5d": 79, "Cl 3p": 1, "the rest": 20}}, "ground_state": {"method": "r²SCAN+rVV10", "program": "our DFT code", "energy_above_hull_meV_per_atom": 0, "magnetic_order": "none"}, "notes_on_the_results": {"notes": ["The highest energy at which Ba 5p holds most of the states is −10.80 eV, and the next band begins 7.65 eV above that."]}, "run_times": {"this_property": ["Our DFT code, r²SCAN+rVV10 single point with density of states, 2 runs (21 atoms, 45 k-points, 300-point k-mesh for the density of states): 76 s to 1.7 min each on 16 vCPUs (Intel Xeon).", "Of these, the runs added for the analysis of the shells (methods run: r²SCAN+rVV10) used 20 vCPU-minutes.", "Of these, the runs added for the analysis of the band edges (methods run: r²SCAN+rVV10) used 27 vCPU-minutes.", "A calculation may also rest on runs that weren't added for it."]}}